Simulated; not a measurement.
{"property": "nucleation of a metal on a surface: a small cluster, flat against heaped", "metal": "Au", "atoms": 4, "substrate": "Ru(0001)", "series": ["Au clusters on Ru(0001), by the number of atoms", "Clusters of 4 atoms on Ru(0001), by the metal", "Clusters of 4 Au atoms, by the substrate"], "slab": "The slab was cut from the bulk crystal, and its lowest 32 atoms are held. Its cell has 64 atoms.", "method": "Plane-wave PAW DFT, with a dipole correction, a 3×3 k-mesh and 0.15 eV of Gaussian smearing, from which the energies are extrapolated to none. r²SCAN+rVV10 (cutoff 450 eV) chose the structures. RPBE (420 eV) and PBEsol (420 eV) relaxed those again wherever they give a value, with no wider search. Each of these has its own lattice constant, with r²SCAN+rVV10's c/a. In the DFT code each final energy had a search for lower electronic states with collinear spins, which doesn't try every magnetic order. There is no spin–orbit, zero-point or thermal term, and no vibrations were calculated. The free atom is in each method's lowest state, which needn't be the real atom's.", "search": "The learned potentials PET-MAD-S v1.6.0 and PET-OMat-S v1.0.0 (with D3) relaxed 220 random, grown and altered starts, and any that split or came within 4.3 Å of its periodic image was dropped. r²SCAN+rVV10 at 450 eV on a 2×2 k-mesh shifted off Γ began to relax 17 of their low structures, and went on with 8, of which 4 had the full settings. A potential also chose some of the relaxations' steps, but every structure here ends on DFT's own forces (at most 0.06 eV/Å, or 0.08 in the other relaxed methods).", "definitions": "A cluster is heaped if an atom sits on top of others, or stands over 1.2 Å above one and clearly further from the slab, so an upright one counts. Any other is called flat, and can be tilted, puckered or even three-dimensional. Either may be a saddle. One under which a bond of the slab has parted counts apart, as reacted. Reactions, alloying and defects weren't searched for. But for their difference, the energies are of the lower of flat and heaped, and a positive binding is a gain.", "known_errors": "This method missed our own marks against measurements. In r²SCAN+rVV10, dimers' binding on metals had a median error of 47% (0.09 eV; always guessing the measured median gives 34%), too strong in 6 of 14, with the right sign in 10 of 11 changes over 0.1 eV. Lone atoms' binding, nearly all on metals, had a median error of 26% (0.53 eV; always guessing the measured median gives 15%), too strong in 21 of 26, with the right sign in 48 of 62 changes over 0.1 eV. Whether the flat cluster of six is the lower gave the observed wetting in 50 of 59 pairs, and wrongly said 'wets' in 9 and 'does not wet' in 0, while guessing that metals alone are wetted gets 50. No nitride, silica or passivated face was among these. A search of twice the effort from another seed, on 25 random pairs of this sort, ended over 0.1 eV lower for 8 of 129 structures and as much higher for 1 (by at most 1.2 eV, or 11% of that one's binding against free atoms). It found 6 forms that the first hadn't, and missed 3. With a denser mesh (and a metal one layer thicker) or a wider sheet, the binding per atom of 12 clusters of four against free atoms moved by at most 0.09 eV (2%). Heaped less flat moved by at most 0.11 eV (10% of its mean size), but for one case whose new search missed the lowest heap, by 2.0 eV.", "doubts": ["Some of these results are doubtful; see the notes after them."], "energies_eV": {"heaped less flat, for the whole cluster (positive if flat is lower)": {"r²SCAN+rVV10": 0.75, "RPBE": 0.49, "PBEsol": 0.67}, "binding per atom, against lone adatoms": {"r²SCAN+rVV10": 0.12, "RPBE": 0.0, "PBEsol": 0.14}, "binding of the last atom, against a lone adatom": {"r²SCAN+rVV10": 0.14, "RPBE": -0.05, "PBEsol": 0.17}, "energy per atom over the bulk metal": {"r²SCAN+rVV10": -0.06, "RPBE": -0.29, "PBEsol": -0.08}, "binding per atom, against free atoms": {"r²SCAN+rVV10": 3.87, "RPBE": 2.75, "PBEsol": 3.81}, "binding against two clusters, of 2 and 2 atoms": {"r²SCAN+rVV10": 0.27, "RPBE": 0.03, "PBEsol": 0.29}}, "agreement_on_the_sign": {"heaped less flat, for the whole cluster (positive if flat is lower)": "all 3 methods agree", "binding per atom, against lone adatoms": "too close to tell, as a value is within 0.04 eV of zero"}, "structures_in_r²SCAN+rVV10": {"surface_cell_ang": [[10.79, 0.0], [5.39, 9.34]], "flat": {"shape": "planar", "raised_atoms": 0, "distances_between_neighbours_ang": [2.74, 2.79, 2.83, 2.85], "each_atom's_nearest_in_the_slab_ang": ["Ru 2.67, Ru 2.75, Ru 2.76", "Ru 2.76, Ru 2.80, Ru 2.81", "Ru 2.69, Ru 2.74, Ru 2.77", "Ru 2.69, Ru 2.70, Ru 2.75"], "heights_over_the_clean_slab's_highest_atom_but_H_ang": [2.23, 2.3, 2.23, 2.21], "largest_move_of_a_slab_atom_but_H_ang": 0.04, "bader_charge_e": -0.89, "atoms'_Hirshfeld_moments_muB": [0.0, 0.0, 0.0, 0.0], "moment_of_the_cell_muB": 0.0, "work_function_eV": 4.69, "binding_within_the_cluster_lifted_off_and_frozen_eV": 5.96, "binding_of_that_frozen_cluster_to_the_slab_eV": 9.54, "distance_to_its_periodic_image_ang": 5.3, "atoms_from_its_middle_ang": ["Au -1.07 1.82 -0.01", "Au 0.35 -0.62 0.06", "Au 1.78 1.77 -0.01", "Au -1.06 -2.97 -0.03"], "nearest_slab_atoms_ang": ["Ru -2.36 2.54 -2.24", "Ru 3.07 2.54 -2.25", "Ru -1.00 -4.50 -2.25", "Ru -2.37 -2.15 -2.24", "Ru 1.73 0.18 -2.24", "Ru 0.35 2.56 -2.25", "Ru 0.37 -2.15 -2.24", "Ru -1.02 0.19 -2.25"]}, "heaped": {"shape": "three-dimensional", "raised_atoms": 1, "distances_between_neighbours_ang": [2.69, 2.69, 2.69, 2.96, 2.96, 2.96], "each_atom's_nearest_in_the_slab_ang": ["Ru 4.58", "Ru 2.63, Ru 2.77, Ru 2.77", "Ru 2.63, Ru 2.77, Ru 2.77", "Ru 2.63, Ru 2.77, Ru 2.77"], "heights_over_the_clean_slab's_highest_atom_but_H_ang": [4.3, 2.22, 2.22, 2.22], "largest_move_of_a_slab_atom_but_H_ang": 0.03, "bader_charge_e": -0.72, "atoms'_Hirshfeld_moments_muB": [0.0, 0.0, 0.0, 0.0], "moment_of_the_cell_muB": 0.0, "work_function_eV": 4.91, "binding_within_the_cluster_lifted_off_and_frozen_eV": 5.53, "binding_of_that_frozen_cluster_to_the_slab_eV": 9.22, "distance_to_its_periodic_image_ang": 7.8, "atoms_from_its_middle_ang": ["Au 0.00 0.00 1.56", "Au -1.48 -0.85 -0.52", "Au 0.00 1.71 -0.52", "Au 1.48 -0.85 -0.52"], "nearest_slab_atoms_ang": ["Ru 0.00 3.14 -2.73", "Ru -2.72 -1.57 -2.73", "Ru 2.72 -1.57 -2.73", "Ru -1.37 0.79 -2.75", "Ru 0.00 -1.58 -2.75", "Ru 1.37 0.79 -2.75"]}}, "lone_adatom": {"binding_against_the_free_atom_eV": {"r²SCAN+rVV10": 3.75, "RPBE": 2.75, "PBEsol": 3.68}, "in_r²SCAN+rVV10": {"each_atom's_nearest_in_the_slab_ang": ["Ru 2.68, Ru 2.68, Ru 2.68"], "heights_over_the_clean_slab's_highest_atom_but_H_ang": [2.17], "largest_move_of_a_slab_atom_but_H_ang": 0.02, "bader_charge_e": -0.27, "atoms'_Hirshfeld_moments_muB": [0.0], "moment_of_the_cell_muB": 0.0, "work_function_eV": 4.89}}, "free_atom's_unpaired_electrons": {"r²SCAN+rVV10": 1.0, "RPBE": 1.0, "PBEsol": 1.0}, "bulk_metal_cohesive_energy_eV": {"r²SCAN+rVV10": 3.82, "RPBE": 2.46, "PBEsol": 3.73}, "clean_slab_in_r²SCAN+rVV10": {"work_function_eV": 5.15}, "other_runs": "Those of the lone adatom, the clean slab and the other references are in this pair's record of two atoms, and each smaller cluster's in its own.", "notes_on_the_results": {"doubts": ["With 4 Au a learned potential gave a lower structure that came too near its periodic image, such as an endless chain, so a larger cell may hold a lower and longer shape.", "The program questioned the state or energy of the lone adatom in r²SCAN+rVV10 (unconfirmed_nonmagnetic_state), the flat cluster of 3 in r²SCAN+rVV10 (unconfirmed_nonmagnetic_state), the flat cluster in r²SCAN+rVV10 (unconfirmed_nonmagnetic_state) and the heaped cluster in r²SCAN+rVV10 (unconfirmed_nonmagnetic_state)."]}, "run_times": ["search for a cluster's structures on the learned potential PET-MAD-S v1.6.0 (68 atoms): 372 s on 8 vCPUs (AMD EPYC).", "search for a cluster's structures on the learned potential PET-OMat-S v1.0.0 (68 atoms): 124 s on 8 vCPUs (Intel Xeon).", "r²SCAN+rVV10 points of a first look at a cluster (first steps chosen on PET-MAD-S v1.6.0, corrected to them), in the DFT code, 9 runs (68 atoms): 72 to 291 s each on 8 vCPUs (AMD EPYC, Intel Xeon).", "r²SCAN+rVV10 points of a first look at a cluster (first steps chosen on PET-OMat-S v1.0.0, corrected to them), in the DFT code, 8 runs (68 atoms): 72 to 234 s each on 8 vCPUs (AMD EPYC, Intel Xeon).", "r²SCAN+rVV10 points that relax a cluster, with the search for lower states (first steps chosen on PET-MAD-S v1.6.0, corrected to them), in the DFT code, 4 runs (68 atoms): 1,289 to 2,548 s each on 16 vCPUs (AMD EPYC, Intel Xeon).", "RPBE points that relax a cluster, with the search for lower states (first steps chosen on PET-MAD-S v1.6.0, corrected to them), in the DFT code, 2 runs (68 atoms): 211 to 238 s each on 16 vCPUs (AMD EPYC).", "PBEsol points that relax a cluster, with the search for lower states (first steps chosen on PET-MAD-S v1.6.0, corrected to them), in the DFT code, 2 runs (68 atoms): 227 to 474 s each on 16 vCPUs (AMD EPYC, Intel Xeon).", "r²SCAN+rVV10 single points of a cluster lifted off its slab, with the search for lower states, in the DFT code, 2 runs (4 atoms): 48 to 55 s each on 8 vCPUs (AMD EPYC)."]}